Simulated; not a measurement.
{"formula": "KRaSiO3(OH)", "space_group": "P2_1", "property": "Bader charges", "method": {"name": "r²SCAN, with Bader's analysis of the density", "program": "our DFT code", "known_error": "In our tests on over 100 crystals, our DFT code's and VASP's mean charges of an element differed by 0.01 e in the median, and by about 0.3 e at most, in perchlorates, where our DFT code's match a calculation with all the electrons."}, "notes": ["Sites are numbered by element in the order of the structure's list, and are given only where an element's atoms differ by 0.05 e or more.", "A Bader charge is not an oxidation state: in a salt it's usually smaller, and in an alloy it also counts how the atoms share the space.", "Our own script averages the atoms' charges, and gives any maximum of the density on a bond between two like atoms of a non-metal or metalloid to those atoms.", "The values leave out spin–orbit coupling.", "The remaining notes are on the crystal's structure and ground state.", "Nearly all the compounds of Ra from which the hull is built are copies of like elements' compounds, so a missing competing phase is likelier than usual.", "The gap in r²SCAN is typically 20 to 30% too narrow, by our tests."], "structure": {"cell": {"a": 5.974, "b": 8.271, "c": 5.876, "beta": 118.66}, "sites": [["K", "2a", 0.1941, 0, 0.3745], ["Ra", "2a", 0.4928, 0.7445, 0.026], ["H", "2a", 0.0706, 0.7069, 0.4881], ["Si", "2a", 0.1196, 0.4752, 0.2915], ["O", "2a", 0.143, 0.3213, 0.4757], ["O", "2a", 0.1764, 0.0053, 0.9211], ["O", "2a", 0.212, 0.6434, 0.4864], ["O", "2a", 0.3107, 0.4683, 0.1695]], "relaxed_in": "r²SCAN", "starting_structure": "a guess, made by putting other elements into another crystal's structure, with its cell estimated from like compounds, by learned potentials and a fit to DFT's volumes"}, "values": {"mean_charges_e": {"K": 0.85, "Ra": 1.68, "H": 0.62, "Si": 3.29, "O": -1.61}, "charges_of_unlike_sites_e": {"O1": -1.63, "O2": -1.65, "O3": -1.52, "O4": -1.65}, "mean_basin_volumes_Å3": {"K": 19.9, "Ra": 29.4, "H": 1.5, "Si": 3.0, "O": 18.4}}, "ground_state": {"method": "r²SCAN", "program": "our DFT code", "energy_above_hull_meV_per_atom": 25, "magnetic_order": "none"}, "run_times": {"this_property": ["Our DFT code, r²SCAN single point with Bader charges (16 atoms, 144 k-points): 18 s on 16 vCPUs (Intel Xeon)."]}}